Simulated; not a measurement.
{"material": "R3m MoS₂(0001) on F-43m CdTe(111)B", "family": "junctions of semiconductors and insulators", "design": {"substrate": "CdTe", "film": "MoS2 R3m", "fit": 1}, "method": "One abrupt interface between two stoichiometric slabs in vacuum, at 0 K, with the film strained to the substrate. Each crystal was relaxed beforehand in r²SCAN+rVV10 in VASP. The learned potential PET-MAD ranked its faces and endings, and with D3 chose the arrangement, and but for a ferromagnet set the film's thinning and inner displacements and each slab's far face, which DFT holds as they are. r²SCAN+rVV10 in our DFT code (PAW, 480 eV, dipole correction) relaxed up to 6 Å on each side of the interface, and the same atoms of each slab alone, for up to three pairs of endings. The values are those of the pair with the highest work of separation less what its two cuts cost in the potential. Band edges are those of the unstrained bulk crystals in HSE06, plus any spin–orbit shift from r²SCAN in VASP, lined up by the atoms' potentials in each slab's middle, and followed to the interface along any field there.", "check_against_measurements": {"summary": "The valence offsets were compared with published measurements on 103 pairs, whatever face was measured, and the conduction offsets on 40, many of them derived from measured gaps. They were 0.91 and 0.93 eV off (root mean square). Half of the valence offsets were within 0.38 eV, but 19 missed by over 1 eV, and the worst by 3.9 eV. Sorted afterwards, those with a face that is said to be made neutral by a partly filled plane, or with a warning of a field, did no better than predicting no change, and those with a gap of over 6 eV were about 1.2 eV off. The work and the dipole are unchecked. About a fifth of the library was added after this comparison: most of its magnets, ordered alloys and semimetals, every crystal of over 24 atoms, and those with Pr, Nd or a noble gas.", "properties": {"valence offset": {"bar": "missed, with a mean error in a change of 0.92 eV, against a bar of 0.35 and 1.76 for predicting no change", "least_change_taken_as_resolved": "0.95 eV"}, "conduction offset": {"bar": "missed, with a mean error in a change of 0.70 eV, against a bar of 0.35 and 1.42 for predicting no change", "least_change_taken_as_resolved": "0.95 eV"}}}, "known_limit": "Our DFT code often warns that a k-mesh, which is shifted off Γ, lacks the crystal's symmetry. For 107 bulk crystals with that warning, the HSE06 gaps were within 0.1 eV of VASP's. Its effect on the slabs is untested.", "warnings": ["CdTe's bare levels, and so the dipole, are those of its partly filled plane, and may be far from a real surface's.", "Nothing tests whether the two crystals would react, or whether this interface could be grown. Other faces, endings or oxygen contents can give very different values."], "substrate": {"formula": "CdTe", "space_group": "F-43m", "lattice_lengths_A": [6.527, 6.527, 6.527], "face": "(111)B", "cells_in_the_ending": 4, "outer_planes_before_relaxing": "Te₃, Cd₄ at 0.9 Å", "hse06_gap_eV": 1.29, "spin_orbit_coupling_included": true, "bare_ionisation_energy_eV": 5.96, "bare_electron_affinity_eV": 4.66}, "film": {"formula": "MoS2", "space_group": "R3m", "lattice_lengths_A": [3.178, 3.178, 18.608], "face": "(0001)", "cells_in_the_ending": 1, "outer_planes_before_relaxing": "S, Mo at 1.6 Å", "hse06_gap_eV": 1.41, "spin_orbit_coupling_included": true, "bare_ionisation_energy_eV": 5.58, "bare_electron_affinity_eV": 4.17}, "fit": "9 cells of MoS₂(0001) on 4 of CdTe(111)B, with [11-20] along [10-1], in 73.8 Å² and 156 atoms; the film is strained by −3.2% and −3.2% in the plane and +1.9% along its normal", "values": {"valence_offset_eV": 0.51, "conduction_offset_eV": 0.63, "work_of_separation_J_per_m2": 0.21, "shortest_distance_across_A": 3.62, "interface_dipole_eV": 0.13, "alignment": "staggered (type II), with the lower conduction edge in CdTe and the higher valence edge in MoS₂"}, "standard_errors": {}, "definitions": {"valence_offset_eV": "The film's valence edge less the substrate's.", "conduction_offset_eV": "The film's conduction edge less the substrate's.", "work_of_separation_J_per_m2": "The energy to part the interface into two relaxed slabs, with the film still strained.", "shortest_distance_across_A": "The shortest distance between an atom of the substrate and one of the film.", "interface_dipole_eV": "How far joining raises the film's levels against the substrate's, from where a common vacuum level puts them."}, "search": ["the learned potential PET-MAD, with D3's dispersion, relaxed 32 placings, and has a work of separation of 0.24 J/m² for this one", "CdTe(111)B is made neutral by a partly filled outer plane, and ends, before relaxing and in 4 cells of its face, in Te₃, Cd₄ at 0.9 Å", "MoS₂ ends, before relaxing and in one cell of its face, in S, Mo at 1.6 Å"], "other_endings": [], "bonding": "shortest distance across 3.62 Å (S–Te, the film's atom first); contacts within 1.17 times their covalent radii and 0.7 Å of both atoms' shortest: none", "structure": {"cell_A": [[9.23, 0.0, 0.0], [4.615, 7.994, 0.0], [0.0, 0.0, 60.48]], "symbols": "Te Cd Cd Cd Cd Te Te Te Te Cd Cd Cd Cd Te Te Te Te Cd Cd Cd Cd Te Te Te Te Cd Cd Cd Cd Te Te Te Te Cd Cd Cd Cd Te Te Te Te Cd Cd Cd Cd Te Te Te S Mo S S Mo S S Mo S S Mo S S Mo S S Mo S S Mo S S Mo S S Mo S S Mo S S Mo S S Mo S S Mo S S Mo S S Mo S S Mo S S Mo S S Mo S S Mo S S Mo S S Mo S S Mo S S Mo S S Mo S S Mo S S Mo S S Mo S S Mo S S Mo S S Mo S S Mo S S Mo S S Mo S S Mo S S Mo S S Mo S", "substrate_atoms": 48, "positions_from_the_learned_potential_A": [[2.31, 4.0, 6.62], [2.31, 1.56, 8.31], [4.42, 5.21, 8.31], [6.93, 1.34, 9.42], [9.44, 5.22, 8.31], [4.59, 2.68, 9.63], [6.93, 6.67, 8.97], [9.26, 2.68, 9.63], [11.54, 6.64, 9.63], [4.62, 2.66, 12.4], [6.92, 6.66, 12.4], [9.23, 2.66, 12.4], [11.54, 6.66, 12.4], [6.92, 4.0, 13.34], [4.62, -0.0, 13.34], [2.31, 4.0, 13.34], [0.0, 0.0, 13.34], [6.92, 4.0, 16.17], [4.62, -0.0, 16.17], [2.31, 4.0, 16.17], [0.0, 0.0, 16.17], [9.23, 5.33, 17.11], [6.92, 1.33, 17.11], [4.62, 5.33, 17.11], [2.31, 1.33, 17.11], [9.23, 5.33, 19.94], [6.92, 1.33, 19.94], [4.62, 5.33, 19.94], [2.31, 1.33, 19.94], [11.54, 6.66, 20.88], [9.23, 2.66, 20.88], [6.92, 6.66, 20.88], [4.62, 2.66, 20.88], [11.51, 6.63, 23.69], [9.18, 2.63, 23.7], [6.89, 6.61, 23.7], [4.6, 2.63, 23.71], [13.83, 7.96, 24.67], [11.5, 3.95, 24.64], [9.19, 7.96, 24.65], [6.89, 3.96, 24.61], [13.29, 7.64, 27.42], [11.48, 4.51, 27.39], [9.67, 7.65, 27.4], [6.88, 3.94, 27.42], [4.62, 5.21, 28.59], [6.86, 1.35, 28.6], [9.12, 5.24, 28.6], [3.54, 3.71, 53.86], [5.07, 2.82, 52.28], [3.54, 3.71, 50.69], [3.54, 5.48, 47.66], [5.08, 4.59, 46.07], [3.54, 5.48, 44.49], [5.08, 4.59, 41.34], [3.54, 3.7, 39.76], [5.08, 4.59, 38.17], [3.56, 3.71, 35.13], [5.09, 2.82, 33.55], [3.55, 3.71, 31.97], [6.61, 3.71, 53.86], [8.15, 2.82, 52.28], [6.61, 3.71, 50.69], [6.62, 5.48, 47.66], [8.16, 4.59, 46.07], [6.62, 5.48, 44.49], [8.16, 4.59, 41.34], [6.62, 3.7, 39.76], [8.16, 4.59, 38.17], [6.63, 3.71, 35.14], [8.17, 2.82, 33.55], [6.63, 3.72, 31.96], [9.69, 3.71, 53.86], [2.0, 2.82, 52.28], [9.69, 3.71, 50.69], [9.69, 5.48, 47.66], [11.23, 4.59, 46.07], [9.69, 5.48, 44.49], [11.23, 4.59, 41.34], [9.69, 3.7, 39.76], [11.23, 4.59, 38.17], [9.71, 3.72, 35.14], [2.02, 2.82, 33.56], [9.71, 3.71, 31.97], [2.0, 1.05, 53.86], [3.53, 0.16, 52.28], [2.0, 1.05, 50.69], [2.0, 2.81, 47.66], [3.54, 1.93, 46.07], [2.0, 2.81, 44.49], [3.54, 1.93, 41.34], [2.0, 1.04, 39.76], [3.54, 1.93, 38.17], [2.02, 1.05, 35.15], [3.55, 0.16, 33.56], [2.01, 1.05, 31.97], [5.07, 1.05, 53.86], [6.61, 0.16, 52.28], [5.07, 1.05, 50.69], [5.08, 2.81, 47.66], [6.62, 1.93, 46.07], [5.08, 2.81, 44.49], [6.62, 1.93, 41.34], [5.08, 1.04, 39.76], [6.62, 1.93, 38.17], [5.1, 1.05, 35.14], [6.63, 0.16, 33.55], [5.09, 1.04, 31.96], [8.15, 1.05, 53.86], [0.46, 0.16, 52.28], [8.15, 1.05, 50.69], [8.16, 2.81, 47.66], [9.69, 1.93, 46.07], [8.16, 2.81, 44.49], [9.69, 1.93, 41.34], [8.16, 1.04, 39.76], [9.69, 1.93, 38.17], [8.16, 1.05, 35.14], [0.48, 0.16, 33.57], [8.18, 1.04, 31.98], [5.07, 6.38, 53.86], [6.61, 5.49, 52.28], [5.07, 6.38, 50.69], [0.46, 0.15, 47.66], [6.62, 7.25, 46.07], [0.46, 0.15, 44.49], [6.62, 7.26, 41.34], [5.08, 6.37, 39.76], [6.62, 7.25, 38.17], [5.09, 6.37, 35.14], [6.63, 5.49, 33.56], [5.1, 6.39, 31.98], [8.15, 6.38, 53.86], [9.69, 5.49, 52.28], [8.15, 6.38, 50.69], [3.54, 0.15, 47.66], [9.69, 7.25, 46.07], [3.54, 0.15, 44.49], [9.69, 7.26, 41.34], [8.16, 6.37, 39.76], [9.69, 7.25, 38.17], [8.17, 6.38, 35.14], [9.71, 5.49, 33.54], [8.16, 6.38, 31.97], [11.23, 6.38, 53.86], [3.53, 5.49, 52.28], [11.23, 6.38, 50.69], [6.62, 0.15, 47.66], [12.77, 7.25, 46.07], [6.62, 0.15, 44.49], [12.77, 7.26, 41.34], [11.23, 6.37, 39.76], [12.77, 7.25, 38.17], [11.24, 6.38, 35.13], [3.55, 5.49, 33.55], [11.25, 6.38, 31.95]], "relaxed_positions_A": [[2.31, 4.0, 6.62], [2.31, 1.56, 8.31], [4.42, 5.21, 8.31], [6.93, 1.34, 9.42], [9.44, 5.22, 8.31], [4.59, 2.68, 9.63], [6.93, 6.67, 8.97], [9.26, 2.68, 9.63], [11.54, 6.64, 9.63], [4.62, 2.66, 12.4], [6.92, 6.66, 12.4], [9.23, 2.66, 12.4], [11.54, 6.66, 12.4], [6.92, 4.0, 13.34], [4.62, 0.0, 13.34], [2.31, 4.0, 13.34], [0.0, 0.0, 13.34], [6.92, 4.0, 16.17], [4.62, 0.0, 16.17], [2.31, 4.0, 16.17], [0.0, 0.0, 16.17], [9.23, 5.33, 17.11], [6.92, 1.33, 17.11], [4.62, 5.33, 17.11], [2.31, 1.33, 17.11], [9.23, 5.33, 19.94], [6.92, 1.33, 19.94], [4.62, 5.33, 19.94], [2.31, 1.33, 19.94], [11.54, 6.66, 20.88], [9.23, 2.66, 20.88], [6.92, 6.66, 20.88], [4.62, 2.66, 20.88], [11.52, 6.64, 23.7], [9.18, 2.64, 23.7], [6.89, 6.61, 23.7], [4.61, 2.64, 23.7], [13.84, 7.97, 24.67], [11.51, 3.95, 24.62], [9.19, 7.97, 24.64], [6.9, 3.97, 24.6], [13.28, 7.64, 27.41], [11.48, 4.53, 27.37], [9.7, 7.64, 27.39], [6.88, 3.95, 27.42], [4.62, 5.21, 28.59], [6.87, 1.37, 28.6], [9.12, 5.23, 28.6], [3.56, 3.73, 53.99], [5.09, 2.84, 52.41], [3.56, 3.73, 50.82], [3.56, 5.49, 47.79], [5.1, 4.6, 46.2], [3.56, 5.49, 44.62], [5.1, 4.6, 41.47], [3.56, 3.72, 39.89], [5.1, 4.6, 38.3], [3.56, 3.72, 35.14], [5.1, 2.83, 33.55], [3.55, 3.71, 31.97], [6.63, 3.73, 53.99], [8.17, 2.84, 52.41], [6.63, 3.73, 50.82], [6.64, 5.49, 47.79], [8.18, 4.6, 46.2], [6.64, 5.49, 44.62], [8.18, 4.6, 41.47], [6.64, 3.72, 39.89], [8.18, 4.6, 38.3], [6.63, 3.71, 35.15], [8.17, 2.83, 33.56], [6.64, 3.72, 31.96], [9.71, 3.73, 53.99], [2.02, 2.84, 52.41], [9.71, 3.73, 50.82], [9.71, 5.49, 47.79], [11.25, 4.6, 46.2], [9.71, 5.49, 44.62], [11.25, 4.6, 41.47], [9.71, 3.72, 39.89], [11.25, 4.6, 38.3], [9.71, 3.72, 35.14], [2.02, 2.83, 33.56], [9.71, 3.71, 31.97], [2.02, 1.06, 53.99], [3.55, 0.17, 52.41], [2.02, 1.06, 50.82], [2.02, 2.83, 47.79], [3.56, 1.94, 46.2], [2.02, 2.83, 44.62], [3.56, 1.94, 41.47], [2.02, 1.05, 39.89], [3.56, 1.94, 38.3], [2.02, 1.05, 35.16], [3.56, 0.16, 33.57], [2.02, 1.05, 31.97], [5.09, 1.06, 53.99], [6.63, 0.17, 52.41], [5.09, 1.06, 50.82], [5.1, 2.83, 47.79], [6.64, 1.94, 46.2], [5.1, 2.83, 44.62], [6.64, 1.94, 41.47], [5.1, 1.05, 39.89], [6.64, 1.94, 38.3], [5.1, 1.05, 35.14], [6.64, 0.16, 33.55], [5.09, 1.05, 31.97], [8.17, 1.06, 53.99], [0.48, 0.17, 52.41], [8.17, 1.06, 50.82], [8.18, 2.83, 47.79], [9.71, 1.94, 46.2], [8.18, 2.83, 44.62], [9.71, 1.94, 41.47], [8.18, 1.05, 39.89], [9.71, 1.94, 38.3], [8.17, 1.05, 35.15], [0.48, 0.16, 33.58], [8.19, 1.05, 31.98], [5.09, 6.39, 53.99], [6.63, 5.5, 52.41], [5.09, 6.39, 50.82], [0.48, 0.16, 47.79], [6.64, 7.27, 46.2], [0.48, 0.16, 44.62], [6.64, 7.27, 41.47], [5.1, 6.38, 39.89], [6.64, 7.27, 38.3], [5.09, 6.37, 35.15], [6.63, 5.49, 33.56], [5.1, 6.39, 31.98], [8.17, 6.39, 53.99], [9.71, 5.5, 52.41], [8.17, 6.39, 50.82], [3.56, 0.16, 47.79], [9.71, 7.27, 46.2], [3.56, 0.16, 44.62], [9.71, 7.27, 41.47], [8.18, 6.38, 39.89], [9.71, 7.27, 38.3], [8.18, 6.38, 35.15], [9.71, 5.49, 33.55], [8.17, 6.39, 31.98], [11.25, 6.39, 53.99], [3.55, 5.5, 52.41], [11.25, 6.39, 50.82], [6.64, 0.16, 47.79], [12.79, 7.27, 46.2], [6.64, 0.16, 44.62], [12.79, 7.27, 41.47], [11.25, 6.38, 39.89], [12.79, 7.27, 38.3], [11.25, 6.38, 35.14], [3.56, 5.49, 33.55], [11.25, 6.38, 31.95]], "largest_force_eV_per_A": 0.037}, "run_times": ["structure search with the learned potential PET-MAD and D3 (156 atoms): 248 s on 16 vCPUs (AMD EPYC).", "r²SCAN+rVV10 potentials and edges of a bulk crystal in our DFT code, 2 runs (2 to 3 atoms): 4 to 9 s each on 16 vCPUs (AMD EPYC).", "HSE06 band edges of a bulk crystal in our DFT code, 2 runs (2 to 3 atoms): 9 to 17 s each on 16 vCPUs (AMD EPYC).", "r²SCAN+rVV10 relaxation of a slab in our DFT code, 3 runs (48 to 156 atoms): 33 to 184 s each on 16 vCPUs (AMD EPYC).", "r²SCAN+rVV10 single point of a slab in our DFT code (156 atoms): 176 s on 60 vCPUs (AMD EPYC).", "r²SCAN+rVV10 single point of a slab in our DFT code, 2 runs (48 to 108 atoms): 75 to 89 s each on 16 vCPUs (AMD EPYC)."]}